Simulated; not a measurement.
{"formula": "YZn3N3", "space_group": "P6_3/mmc", "property": "phonon spectrum", "method": {"name": "harmonic phonons by finite displacements in r²SCAN", "program": "The DFT code for the forces and phonopy 4.13 for the interpolation, with our own scripts for the force constants and sums", "known_error": "In our tests of r²SCAN on insulators without moments, the highest optical frequency at Γ, without any longitudinal shift, was typically 1.3% from the measured one (91 crystals) and the entropy at 298 K 1.2% (62), with nine in ten within about 6 and 4%, but one soft polar mode was 30% too low."}, "notes": ["The force constants are from frozen waves at 8 distinct wavevectors, on a superlattice that is at least 13 Å across.", "The LO–TO splitting is from Born charges and ε∞ found by perturbation theory with r²SCAN.", "The sums over the modes are given whether or not the crystal survives to each temperature, and leave out anharmonicity and thermal expansion.", "An instability between the calculated wavevectors could be missed, as could a weak one to a uniform strain.", "The Debye temperature is that of a Debye spectrum with the same mean frequency, and can lie far from the usual one, which rests on the sound waves.", "The dispersion's lines are in the reciprocal axes of the conventional cell, and run from Γ up to the wave that doubles the primitive cell. A point with * is interpolated, which is least sure for the lowest branches, and can make a real mode imaginary. At ζ = 0 the longitudinal modes have their shift for that direction."], "values": {"has_imaginary_modes": false, "highest_frequency_cm-1": 627, "optical_frequencies_at_gamma_cm-1": [56, 56, 66, 66, 89, 89, 110, 110, 113, 113, 114, 127, 134, 134, 134, 134, 138, 190, 241, 255, 286, 330, 330, 331, 331, 353, 399, 399, 400, 400, 504, 504, 504, 504, 519, 520, 537, 602, 627], "frequencies_at_zone_boundary_cm-1": {"A": [33, 33, 33, 33, 64, 64, 81, 81, 81, 81, 111, 111, 111, 111, 134, 134, 134, 134, 148, 148, 210, 210, 277, 277, 330, 330, 330, 330, 399, 399, 399, 399, 504, 504, 504, 504, 519, 519, 536, 536, 627, 627], "M": [73, 91, 95, 96, 111, 117, 128, 136, 142, 144, 162, 172, 175, 175, 177, 177, 197, 198, 207, 208, 272, 281, 296, 301, 371, 375, 389, 393, 393, 395, 424, 425, 493, 513, 531, 564, 564, 564, 568, 581, 614, 614], "L": [81, 81, 93, 93, 122, 122, 129, 129, 140, 140, 166, 166, 175, 175, 183, 183, 192, 192, 209, 209, 276, 276, 299, 299, 373, 373, 391, 391, 394, 394, 425, 425, 500, 500, 547, 547, 564, 564, 577, 577, 614, 614]}, "dispersion_cm-1": {"(ζ, 0, 0)": {"ζ = 0": [0, 0, 0, 56, 56, 66, 66, 89, 90, 110, 110, 113, 113, 114, 127, 134, 134, 134, 134, 138, 190, 241, 255, 286, 330, 331, 331, 353, 399, 399, 400, 400, 456, 504, 504, 504, 519, 520, 537, 600, 602, 627], "ζ = 1/4": [78, 79, 86, 87, 94, 98, 100, 119, 119, 130, 140, 154, 154, 155, 160, 173, 177, 181, 197, 205, 219, 233, 251, 261, 346, 365, 367, 367, 401, 413, 415, 440, 463, 495, 531, 538, 538, 557, 583, 600, 604, 609], "ζ = 1/2": [73, 91, 95, 96, 111, 117, 128, 136, 142, 144, 162, 172, 175, 175, 177, 177, 197, 198, 207, 208, 272, 281, 296, 301, 371, 375, 389, 393, 393, 395, 424, 425, 493, 513, 531, 564, 564, 564, 568, 581, 614, 614]}, "(ζ, ζ, 0)": {"ζ = 0": [0, 0, 0, 56, 56, 66, 66, 89, 90, 110, 110, 113, 113, 114, 127, 134, 134, 134, 134, 138, 190, 241, 255, 286, 330, 331, 331, 353, 399, 399, 400, 400, 456, 504, 504, 504, 519, 520, 537, 600, 602, 627], "ζ = 1/3*": [86, 89, 89, 99, 122, 143, 149, 149, 163, 165, 165, 180, 182, 182, 188, 191, 191, 194, 250, 250, 255, 255, 277, 277, 369, 369, 383, 383, 468, 469, 469, 470, 493, 493, 547, 548, 557, 557, 585, 585, 622, 622], "ζ = 1/2": [73, 91, 95, 96, 111, 117, 128, 136, 142, 144, 162, 172, 175, 175, 177, 177, 197, 198, 207, 208, 272, 281, 296, 301, 371, 375, 389, 393, 393, 395, 424, 425, 493, 513, 531, 564, 564, 564, 568, 581, 614, 614]}, "(0, 0, ζ)": {"ζ = 0": [0, 0, 0, 56, 56, 66, 66, 89, 89, 110, 110, 113, 113, 114, 127, 134, 134, 134, 134, 153, 190, 241, 255, 286, 330, 330, 331, 331, 399, 399, 400, 400, 504, 504, 504, 504, 519, 520, 536, 537, 626, 627], "ζ = 1/4*": [17, 17, 33, 47, 47, 73, 73, 87, 87, 94, 110, 110, 112, 112, 134, 134, 134, 134, 139, 152, 196, 228, 265, 284, 330, 330, 331, 331, 399, 399, 400, 400, 504, 504, 504, 504, 519, 520, 536, 537, 626, 627], "ζ = 1/2": [33, 33, 33, 33, 64, 64, 81, 81, 81, 81, 111, 111, 111, 111, 134, 134, 134, 134, 148, 148, 210, 210, 277, 277, 330, 330, 330, 330, 399, 399, 399, 399, 504, 504, 504, 504, 519, 519, 536, 536, 627, 627]}}, "density_of_states": {"bin_width_cm-1": 40, "percent_of_modes": [0, 3, 13, 13, 15, 6, 6, 2, 2, 9, 6, 3, 4, 6, 7, 5]}, "mean_frequency_cm-1": 301, "mean_frequency_by_element_cm-1": {"Y": 192, "Zn": 167, "N": 470}, "debye_temperature_of_the_mean_frequency_K": 577, "widest_gap_cm-1": 29, "branch_groups": [{"branches": 24, "range_cm-1": [0, 301], "kinetic_energy_percent": {"Zn": 72, "Y": 24}}, {"branches": 18, "range_cm-1": [330, 627], "kinetic_energy_percent": {"N": 96}}], "zero_point_energy_meV_per_atom": 55.9, "vibrational_free_energy_meV_per_atom": {"50 K": 56, "100 K": 54, "200 K": 42, "298 K": 22, "600 K": -77, "1000 K": -264}, "vibrational_entropy_J_per_K_mol_atoms": {"50 K": 1.6, "100 K": 6.3, "200 K": 15.6, "298 K": 23.1, "600 K": 38.7, "1000 K": 51.0}, "isochoric_heat_capacity_J_per_K_mol_atoms": {"50 K": 4.0, "100 K": 9.9, "200 K": 16.9, "298 K": 20.4, "600 K": 23.6, "1000 K": 24.4}, "isochoric_specific_heat_at_298_K_J_per_g_K": 0.436, "mean_on_site_force_constant_N_per_m": {"Y": 223, "Zn": 138, "N": 192}, "rms_displacement_along_one_axis_at_298_K_Å": {"Y": 0.063, "Zn": 0.084, "N": 0.07}, "rms_displacement_along_one_axis_at_0_K_Å": {"Y": 0.034, "Zn": 0.043, "N": 0.054}, "rms_displacement_by_axis_at_298_K_Å": {"Y": {"c": 0.072, "perpendicular to c": 0.058}, "Zn": {"c": 0.08, "perpendicular to c": 0.086}, "N": {"c": 0.071, "perpendicular to c": 0.069}}}, "structure": {"cell": {"a": 3.4, "c": 17.219}, "sites": [["Y", "2a", 0, 0, 0], ["Zn", "2c", "1/3", "2/3", 0.25], ["Zn", "4f", "1/3", "2/3", 0.6329], ["N", "2d", "1/3", "2/3", 0.75], ["N", "4f", "1/3", "2/3", 0.0802]], "relaxed_in": "r²SCAN", "starting_structure": "a guess, made by putting other elements into a structure that a learned potential had relaxed, and scaling its cell"}, "ground_state": {"method": "r²SCAN", "program": "dft", "energy_above_hull_meV_per_atom": 0, "magnetic_order": "none"}, "notes_on_the_results": {"notes": ["The optical frequencies at Γ are without the shift of the longitudinal modes, which takes none above the highest.", "The zone's boundary is listed only where a wave doubles the cell. The softest mode there has 59% of its kinetic energy on Zn, 28% on Y and 12% on N, and moves the atoms mostly perpendicular to c.", "The remaining notes are on the crystal's structure and ground state.", "At its size, the gap in r²SCAN is typically 20 to 40% too narrow, by our tests, and can be under half the real one."]}, "run_times": {"this_property": ["r²SCAN single point (14 atoms, 576 k-points): 17 s on 4 vCPUs (AMD EPYC).", "r²SCAN single point, 14 runs: from 26 s (14 atoms, 576 k-points) to 1.9 min (28 atoms, 288 k-points) on 16 vCPUs, summing to 10 min.", "r²SCAN single point, 42 runs: from 49 s (28 atoms, 288 k-points) to 2.6 min (56 atoms, 144 k-points) on 16 vCPUs (AMD EPYC), summing to 69 min.", "r²SCAN DFPT permittivity and Born charges with their ground state (14 atoms, 162 k-points, 507-point k-mesh for the density and further k-points of its own for the field's response): 61 s on 16 vCPUs (AMD EPYC).", "phonopy, phonon spectrum and thermal properties from given force constants (14 atoms): 5 s on 4 vCPUs (AMD EPYC).", "phonopy, phonon density of states from given force constants (14 atoms): 4 s on 4 vCPUs (AMD EPYC).", "phonopy, phonon dispersion from given force constants (14 atoms): 3 s on 4 vCPUs (AMD EPYC).", "Together these used 21 vCPU-hours."]}}